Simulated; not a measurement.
{"formula": "Cs2NaP7", "space_group": "P2_1/c", "property": "Bader charges", "method": {"name": "r²SCAN+rVV10, with Bader's analysis of the density", "program": "our DFT code", "known_error": "In our tests on over 100 crystals, our DFT code's and VASP's mean charges of an element differed by 0.01 e in the median, and by about 0.3 e at most, in perchlorates, where our DFT code's match a calculation with all the electrons."}, "notes": ["Sites are numbered by element in the order of the structure's list, and are given only where an element's atoms differ by 0.05 e or more.", "A Bader charge is not an oxidation state: in a salt it's usually smaller, and in an alloy it also counts how the atoms share the space.", "Our own script averages the atoms' charges, and gives any maximum of the density on a bond between two like atoms of a non-metal or metalloid to those atoms.", "The remaining notes are on the crystal's structure and ground state.", "The gap in r²SCAN+rVV10 is typically 20 to 30% too narrow, by our tests."], "structure": {"cell": {"a": 11.186, "b": 10.517, "c": 9.844, "beta": 90.3}, "sites": [["Cs", "4e", 0.0101, 0.2073, 0.4665], ["Cs", "4e", 0.2643, 0.009, 0.8441], ["Na", "4e", 0.4694, 0.7092, 0.9478], ["P", "4e", 0.1026, -0.0028, 0.1843], ["P", "4e", 0.2168, 0.6448, 0.784], ["P", "4e", 0.2211, 0.1558, 0.1958], ["P", "4e", 0.261, 0.5467, 0.9754], ["P", "4e", 0.3279, 0.1256, 0.3919], ["P", "4e", 0.3843, 0.6288, 0.6721], ["P", "4e", 0.4089, 0.0718, 0.1907]], "relaxed_in": "r²SCAN+rVV10", "starting_structure": "a guess, made by putting other elements into another crystal's structure, and relaxing or resizing it with learned potentials"}, "values": {"mean_charges_e": {"Cs": 0.79, "Na": 0.84, "P": -0.35}, "charges_of_unlike_sites_e": {"P1": -0.44, "P2": -0.21, "P3": -0.28, "P4": -0.46, "P5": -0.28, "P6": -0.46, "P7": -0.28}, "mean_basin_volumes_Å3": {"Cs": 39.4, "Na": 10.4, "P": 28.6}}, "ground_state": {"method": "r²SCAN+rVV10", "program": "our DFT code", "energy_above_hull_meV_per_atom": 0, "magnetic_order": "none"}, "run_times": {"this_property": ["Our DFT code, r²SCAN+rVV10 single point with Bader charges (40 atoms, 36 k-points): 52 s on 16 vCPUs (Intel Xeon)."]}}